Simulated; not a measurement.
{"material": "Pnnm FeP₂(101) on Amm2 BaTiO₃(100)", "family": "junctions of semiconductors and insulators", "design": {"substrate": "BaTiO3 Amm2", "film": "FeP2", "fit": 1}, "method": "One abrupt interface between two stoichiometric slabs in vacuum, at 0 K, with the film strained to the substrate. Indices are on the axes of each space group's standard setting. Each crystal was relaxed beforehand in r²SCAN+rVV10 in VASP. The learned potential PET-MAD ranked its faces and endings, and with D3 chose the arrangement, and but for magnetic metals and some other magnets set the film's thinning and inner displacements and each slab's far face, which DFT holds as they are. r²SCAN+rVV10 in our DFT code (PAW, 480 eV, dipole correction) relaxed up to 6 Å on each side of the interface, and the same atoms of each slab alone, for up to three pairs of endings. The values are those of the pair with the highest work of separation less the cost of its two cuts, which is the potential's less what the bare slabs gain in DFT. Band edges are those of the unstrained bulk crystals in HSE06, plus any spin–orbit shift from r²SCAN in VASP, lined up by the atoms' potentials in each slab's middle, and followed to the interface along any field there.", "check_against_measurements": {"summary": "The valence offsets were compared with published measurements on 103 pairs, whatever face was measured, and the conduction offsets on 40, many of them derived from measured gaps. They were 0.91 and 0.93 eV off (root mean square). Half of the valence offsets were within 0.38 eV, but 19 missed by over 1 eV, and the worst by 3.9 eV. Sorted afterwards, those with a face that is said to be made neutral by a partly filled plane, or with a warning of a field, did no better than predicting no change, and those with a gap of over 6 eV were about 1.2 eV off. The work and the dipole are unchecked. About a fifth of the library was added after this comparison: most of its magnets, ordered alloys and semimetals, every crystal of over 24 atoms, and those with Pr, Nd or a noble gas.", "properties": {"valence offset": {"bar": "missed, with a mean error in a change of 0.92 eV, against a bar of 0.35 and 1.76 for predicting no change", "least_change_taken_as_resolved": "0.95 eV"}, "conduction offset": {"bar": "missed, with a mean error in a change of 0.70 eV, against a bar of 0.35 and 1.42 for predicting no change", "least_change_taken_as_resolved": "0.95 eV"}}}, "warnings": ["Nothing tests how far the two crystals would react in time, or whether this interface could be grown. Other faces, endings or oxygen contents can give very different values."], "caution": "Some of these results are doubtful; see the notes after them.", "substrate": {"formula": "BaTiO3", "space_group": "Amm2", "lattice_lengths_A": [3.972, 5.668, 5.683], "face": "(100)", "cells_in_the_ending": 1, "outer_planes_before_relaxing": "TiO₂, BaO at 2.0 Å", "on_the_relaxed_bare_face": "each element's outermost atom lies at a depth of 0.0 Å for O, 0.1 Å for Ti and 1.9 Å for Ba", "hse06_gap_eV": 3.52, "r2scan_rvv10_gap_without_spin_orbit_coupling_eV": 2.44, "spin_orbit_coupling_included": true, "bare_ionisation_energy_eV": 7.51, "bare_electron_affinity_eV": 4.0}, "film": {"formula": "FeP2", "space_group": "Pnnm", "lattice_lengths_A": [4.918, 5.621, 2.711], "face": "(101)", "cells_in_the_ending": 1, "outer_planes_before_relaxing": "P₂, Fe₂ at 0.4 Å, P₂ at 0.8 Å, P₂ at 2.4 Å", "on_the_relaxed_bare_face": "each element's outermost atom lies at a depth of 0.0 Å for P and 0.3 Å for Fe", "note": "The lattice lengths are the unstrained crystal's, and the bare levels the strained film's.", "hse06_gap_eV": 1.61, "r2scan_rvv10_gap_without_spin_orbit_coupling_eV": 0.68, "spin_orbit_coupling_included": false, "bare_ionisation_energy_eV": 5.79, "bare_electron_affinity_eV": 4.17}, "fit": "1 cell of FeP₂(101) on 2 of BaTiO₃(100), with [10-1] along [010], in 32.2 Å² and 110 atoms; the film is strained by +1.1% and +0.9% in the plane and −0.2% along its normal", "values": {"valence_offset_eV": 2.01, "conduction_offset_eV": 0.11, "work_of_separation_J_per_m2": 1.85, "shortest_distance_across_A": 1.69, "interface_dipole_eV": 0.28, "alignment": "between types I and II, as the two conduction edges are nearly level"}, "standard_errors": {}, "definitions": {"valence_offset_eV": "The film's valence edge less the substrate's.", "conduction_offset_eV": "The film's conduction edge less the substrate's.", "work_of_separation_J_per_m2": "The energy to part the interface into two relaxed slabs, with the film still strained.", "shortest_distance_across_A": "The shortest distance between an atom of the substrate and one of the film.", "interface_dipole_eV": "How far joining raises the film's levels against the substrate's, from where a common vacuum level puts them."}, "search": ["the learned potential PET-MAD, with D3's dispersion, relaxed 32 placings of 2 pairs of endings, and has a work of separation of 1.95 J/m² for this one", "BaTiO₃ ends, before relaxing and in one cell of its face, in TiO₂, BaO at 2.0 Å", "FeP₂ ends, before relaxing and in one cell of its face, in P₂, Fe₂ at 0.4 Å, P₂ at 0.8 Å, P₂ at 2.4 Å"], "other_endings": ["in the same DFT with BaTiO₃ ending in BaO, TiO₂ at 2.0 Å, which ranks 1.23 J/m² behind: valence offset −0.11 eV, conduction offset −2.01 eV, dipole +1.77 eV and work of separation 0.62 J/m², with a bare ionisation energy of 3.91 eV for BaTiO₃ and P–O nearest across (its joined cell's furthest atom, of P, moved 0.19 Å; less sure, for a field in a slab, next to no gap in the joined cell and states deep in a bare slab's gap)"], "bonding": "shortest distance across 1.69 Å (P–O, the film's atom first); contacts within 1.17 times their covalent radii and 0.7 Å of both atoms' shortest: P–O 3.1 per nm² at 1.69 Å, Fe–O 6.2 per nm² at 1.95–2.07 Å, P–Ti 6.2 per nm² at 2.42–2.67 Å", "structure": {"cell_A": [[-4.003, 4.013, 0.0], [-4.024, -4.013, 0.0], [0.0, 0.0, 56.0]], "symbols": "Ba O Ti O O Ba O Ti O O Ba O Ti O O Ba O Ti O O Ba O Ti O O Ba O Ti O O Ba O Ti O O Ba O Ti O O Ba O Ti O O Ba O Ti O O P P Fe Fe P P P P Fe Fe P P P P Fe Fe P P P P Fe Fe P P P P Fe Fe P P P P Fe Fe P P P P Fe Fe P P P P Fe Fe P P P P Fe Fe P P P P Fe Fe P P", "substrate_atoms": 50, "positions_from_the_learned_potential_A": [[-4.01, -0.0, 7.32], [-5.97, -1.95, 7.27], [-2.03, 1.97, 9.16], [-1.97, 0.07, 9.18], [-3.94, 2.05, 9.18], [-4.01, 0.0, 11.22], [-5.97, -1.95, 11.21], [-2.04, 1.97, 13.18], [-1.96, 0.08, 13.18], [-3.93, 2.06, 13.18], [-4.01, 0.01, 15.16], [-5.97, -1.95, 15.16], [-2.04, 1.97, 17.15], [-1.96, 0.08, 17.15], [-3.93, 2.06, 17.15], [-4.01, 0.01, 19.13], [-5.97, -1.95, 19.13], [-2.05, 1.97, 21.07], [-1.95, 0.09, 21.13], [-3.91, 2.05, 21.1], [-4.0, 0.04, 23.1], [-6.03, -1.96, 23.12], [-5.9, -2.03, 25.04], [-2.1, 0.08, 25.16], [-3.95, 2.35, 25.21], [-8.02, -0.0, 7.32], [-1.96, -1.95, 7.27], [-6.04, 1.97, 9.16], [-5.98, 0.07, 9.18], [-3.95, -1.97, 9.18], [-8.02, 0.0, 11.22], [-1.96, -1.95, 11.21], [-6.06, 1.97, 13.18], [-5.97, 0.08, 13.18], [-3.94, -1.96, 13.18], [-8.02, 0.01, 15.16], [-5.96, 2.06, 15.16], [-6.06, 1.97, 17.15], [-5.97, 0.08, 17.15], [-3.94, -1.96, 17.15], [-8.02, 0.01, 19.13], [-5.96, 2.06, 19.13], [-2.05, -2.04, 21.08], [-5.97, 0.09, 21.13], [-3.92, -1.94, 21.15], [-8.0, -0.0, 23.07], [-5.9, 2.06, 23.14], [-2.13, -2.01, 25.06], [-5.83, 0.11, 25.14], [-3.97, -2.03, 24.87], [-3.12, -1.8, 48.73], [-4.23, 1.09, 48.73], [-2.28, 0.18, 48.39], [-6.22, 0.25, 48.39], [-5.33, -1.79, 48.26], [-4.24, 3.3, 48.26], [-6.27, 1.25, 46.5], [-3.29, 0.23, 46.5], [-1.29, -0.74, 46.11], [-5.31, -0.75, 46.11], [-4.38, -2.74, 45.72], [-3.3, 2.34, 45.72], [-5.34, 0.34, 44.17], [-2.38, -0.7, 44.17], [-4.38, 2.35, 43.77], [-4.39, -1.66, 43.77], [-7.44, 0.34, 43.36], [-2.38, 1.39, 43.37], [-4.41, -0.6, 41.8], [-5.45, 2.37, 41.8], [-3.45, 1.42, 41.4], [-3.46, -2.6, 41.4], [-6.5, -0.59, 40.99], [-1.45, 0.46, 41.0], [-3.48, -1.53, 39.43], [-4.51, 1.44, 39.43], [-2.52, 0.48, 39.03], [-6.53, 0.48, 39.03], [-5.57, -1.53, 38.62], [-0.51, -0.48, 38.63], [-2.55, -2.47, 37.06], [-3.58, 0.5, 37.06], [-1.58, -0.45, 36.66], [-5.59, -0.46, 36.66], [-4.64, -2.46, 36.26], [-3.58, 2.6, 36.26], [-5.62, 0.61, 34.69], [-2.65, -0.43, 34.69], [-4.65, 2.63, 34.29], [-4.66, -1.39, 34.29], [-3.71, -3.4, 33.89], [-2.65, 1.67, 33.89], [-4.68, -0.32, 32.32], [-1.72, -1.37, 32.32], [-3.72, 1.69, 31.92], [-3.73, -2.33, 31.92], [-6.79, -0.3, 31.55], [-1.73, 0.73, 31.53], [-3.76, -1.22, 30.02], [-4.81, 1.73, 29.97], [-2.83, 0.77, 29.57], [-6.8, 0.78, 29.57], [-5.86, -1.21, 29.2], [-0.83, -0.18, 29.19], [-2.82, -2.09, 27.64], [-3.91, 0.83, 27.62], [-1.88, -0.06, 27.21], [-5.95, -0.07, 27.1], [-4.97, -2.05, 27.33], [-3.91, 2.93, 26.8]], "relaxed_positions_A": [[-4.01, -0.0, 7.32], [-5.97, -1.95, 7.27], [-2.03, 1.97, 9.16], [-1.97, 0.07, 9.18], [-3.94, 2.05, 9.18], [-4.01, 0.0, 11.22], [-5.97, -1.95, 11.21], [-2.04, 1.97, 13.18], [-1.96, 0.08, 13.18], [-3.93, 2.06, 13.18], [-4.01, 0.01, 15.16], [-5.97, -1.95, 15.16], [-2.04, 1.97, 17.15], [-1.96, 0.08, 17.15], [-3.93, 2.06, 17.15], [-4.01, 0.01, 19.13], [-5.97, -1.95, 19.13], [-2.05, 1.96, 21.11], [-1.95, 0.09, 21.11], [-3.92, 2.06, 21.1], [-3.99, 0.05, 23.11], [-6.02, -1.97, 23.1], [-5.88, -1.99, 25.08], [-2.1, 0.07, 25.15], [-3.99, 2.31, 25.21], [-8.02, -0.0, 7.32], [-1.96, -1.95, 7.27], [-6.04, 1.97, 9.16], [-5.98, 0.07, 9.18], [-3.95, -1.97, 9.18], [-8.02, 0.0, 11.22], [-1.96, -1.95, 11.21], [-6.06, 1.97, 13.18], [-5.97, 0.08, 13.18], [-3.94, -1.96, 13.18], [-8.02, 0.01, 15.16], [-5.96, 2.06, 15.16], [-6.06, 1.97, 17.15], [-5.97, 0.08, 17.15], [-3.94, -1.96, 17.15], [-8.02, 0.01, 19.13], [-5.96, 2.06, 19.13], [-2.05, -2.05, 21.12], [-5.97, 0.09, 21.12], [-3.93, -1.94, 21.14], [-8.01, -0.0, 23.08], [-5.91, 2.06, 23.11], [-2.14, -1.99, 25.09], [-5.87, 0.07, 25.06], [-3.97, -2.02, 24.87], [-3.22, -1.8, 48.78], [-4.33, 1.09, 48.79], [-2.38, 0.18, 48.45], [-6.31, 0.26, 48.45], [-5.43, -1.79, 48.32], [-4.34, 3.3, 48.32], [-6.36, 1.26, 46.56], [-3.38, 0.23, 46.56], [-1.38, -0.73, 46.16], [-5.4, -0.75, 46.16], [-4.47, -2.74, 45.78], [-3.39, 2.34, 45.78], [-5.44, 0.34, 44.23], [-2.47, -0.7, 44.23], [-4.47, 2.36, 43.83], [-4.48, -1.66, 43.83], [-7.53, 0.35, 43.42], [-2.47, 1.4, 43.42], [-4.51, -0.59, 41.86], [-5.54, 2.38, 41.86], [-3.54, 1.42, 41.46], [-3.55, -2.6, 41.46], [-6.6, -0.59, 41.05], [-1.54, 0.46, 41.06], [-3.57, -1.53, 39.49], [-4.61, 1.44, 39.49], [-2.61, 0.49, 39.09], [-6.62, 0.48, 39.09], [-5.67, -1.52, 38.68], [-0.61, -0.47, 38.69], [-2.64, -2.46, 37.12], [-3.68, 0.51, 37.12], [-1.68, -0.45, 36.72], [-5.69, -0.45, 36.72], [-4.73, -2.46, 36.31], [-3.68, 2.6, 36.32], [-5.71, 0.62, 34.75], [-2.74, -0.43, 34.75], [-4.75, 2.63, 34.35], [-4.75, -1.39, 34.35], [-3.8, -3.39, 33.94], [-2.75, 1.67, 33.95], [-4.78, -0.32, 32.38], [-1.81, -1.36, 32.38], [-3.81, 1.69, 31.98], [-3.82, -2.32, 31.98], [-6.88, -0.31, 31.59], [-1.82, 0.74, 31.58], [-3.82, -1.26, 30.04], [-4.89, 1.7, 30.01], [-2.9, 0.73, 29.6], [-6.88, 0.77, 29.62], [-5.91, -1.28, 29.19], [-0.89, -0.21, 29.21], [-2.85, -2.14, 27.66], [-3.93, 0.82, 27.59], [-1.92, -0.1, 27.2], [-5.99, -0.05, 27.01], [-5.01, -2.06, 27.34], [-3.93, 2.91, 26.78]], "largest_force_eV_per_A": 0.046}, "notes_on_the_results": {"warnings": ["The slab of FeP₂ carries a field, by which its levels are put 0.33 eV lower at the interface than in its middle. The values are less sure for that.", "Alone, the slab of FeP₂ has states deep in its gap, as a face that isn't fully reconstructed does. Its bare levels, the dipole and the work may therefore be far from a real surface's, and so may the line-up where the crystals hardly bond.", "The joined cell has next to no gap in r²SCAN, so the offsets depend on how the states there are filled."]}, "run_times": ["structure search with the learned potential PET-MAD and D3 (110 atoms): 194 s on 16 vCPUs (AMD EPYC).", "r²SCAN+rVV10 potentials and edges of a bulk crystal in our DFT code, 2 runs (5 to 6 atoms): 7 to 17 s each on 16 vCPUs (AMD EPYC, Intel Xeon).", "HSE06 band edges of a bulk crystal in our DFT code, 2 runs (5 to 6 atoms): 6 to 19 s each on 16 vCPUs (AMD EPYC, Intel Xeon).", "r²SCAN+rVV10 relaxation of a slab in our DFT code, 5 runs (50 to 110 atoms): 44 to 504 s each on 16 vCPUs (AMD EPYC, Intel Xeon).", "r²SCAN+rVV10 single point of a slab in our DFT code, 5 runs (50 to 110 atoms): 16 to 111 s each on 16 vCPUs (AMD EPYC)."]}